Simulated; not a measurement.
{"title": "Ordered monolayers of R–SiMe₂(NMe₂) (R = 12,12,12-trifluorododecyl) on α-cristobalite SiO₂(101) with 4.9 single silanols per nm²", "method": "Plane-wave PAW DFT in VASP 6.6.1, at 0 K with no vibrations. rev-vdW-DF2 relaxed the structures, and r²SCAN+rVV10, optB88-vdW and BEEF-vdW are single points on those. The three vdW-DFs use VASP's recommended PAW datasets at 500 eV, and r²SCAN+rVV10 harder ones at 600 eV. The single points have real-space projectors, a dipole correction and on a metal a finer mesh of k-points than the relaxations. Smearing is Gaussian, of 0.15 eV on a metal and otherwise 0.03, and energies are extrapolated to none. At each density, rigid molecules with extended chains were packed from random starts, the learned potential PET-MAD-S with D3 relaxed and varied the best of those, and DFT relaxed the lowest few. The free molecule is the lowest of up to four conformers, with its chain extended.", "known_errors": "This kind of calculation missed our marks against measured monolayers, each of which was compared at its measured density, or else at the one with the lowest energy per molecule. For 33 layers the change of work function was off by 0.5 to 0.6 eV (69 to 87%, by the functional), mostly too negative, which is about as poor as guessing one value. Only 8 of those were measured from a clean face, and there rev-vdW-DF2 was off by 0.4 eV (56%). The tilts of 22 were off by 23° (109%), mostly too large. The thicknesses of 13 were off by 18%, and the densities of 18 by 19%, both mostly too small. The energies are unchecked. A second, harder search of 55 random layers found a packing over 0.1 eV lower for 3 of them, by up to 0.3 eV (16%). It moved their changes of work function, which depend strongly on the packing, by about 0.14 eV (12%) on average, and by up to 1.6 eV. Finer k-points moved 16 layers' energies by at most 0.02 eV (0.3% on average). The layer is a perfect crystal with at most three molecules in its cell, on a flat face. So small a cell can space the heads unevenly, which overstates a layer's crowding. A real layer has disordered chains, domains and pinholes, and may rebuild the face, as thiolates do on Cu, Ag and Au by binding adatoms. The search started from the stated form of the head, with acidic protons free to move, so another form may be lower. No barrier to forming the layer, or to its falling apart, was calculated. The energies leave out the entropy that a gas loses on binding, and any solvent, so they don't by themselves say which density forms. ", "face": {"name": "α-cristobalite SiO₂(101) with 4.9 single silanols per nm²", "made": "The slab was cut from the bulk crystal, with two sheets of tetrahedra. Its lowest layers are held at the bulk's places, and their cut bonds are capped with H. Its top was annealed with the learned potential PET-MAD-S 1.6, and r²SCAN+rVV10 then chose among several forms. It keeps the lattice constants of r²SCAN+rVV10, and was relaxed again in each layer's own cell."}, "molecule": {"formula": "C₁₆H₃₄F₃NSi", "smiles": "CN(C)[Si](C)(C)CCCCCCCCCCCC(F)(F)F", "R": "12,12,12-trifluorododecyl"}, "equation": "O–H* + R–SiMe₂(NMe₂) → O–SiMe₂R* + HNMe₂", "notation": "* marks what is on the face, and a negative energy is downhill from the clean face and the gas. A tilt is from the face's normal, and the thickness runs from the clean face's highest atom to each molecule's highest, both other than H, and is averaged over the cell's molecules. The change of work function is that of the vacuum level over the face, against that under the slab. It leaves out band bending.", "layers": [{"molecules_per_nm²": 2.45, "area_per_molecule_Å²": 40.8, "molecules_in_the_cell": 2, "k_points": "2×2", "energy_of_the_equation_per_molecule_eV": {"rev-vdW-DF2": -1.66, "r²SCAN+rVV10": -1.72, "optB88-vdW": -2.21, "BEEF-vdW": -1.68}, "energy_per_area_in_rev-vdW-DF2_eV_per_nm²": -4.1, "change_of_work_function_eV": {"rev-vdW-DF2": -0.47, "r²SCAN+rVV10": -0.45, "optB88-vdW": -0.47, "BEEF-vdW": -0.46}, "tilt_of_each_tail_degrees": [61, 62], "thickness_Å": 10.4, "gauche_bonds_within_the_cell's_tails": 0, "each_molecule's_bonds_to_the_face_Å": ["Si–O 1.69", "Si–O 1.69"], "packings_relaxed_with_the_potential": 80, "DFT's_other_packings_above_it_eV_per_molecule": [0.02, 0.15]}], "structure_of_one_layer": {"molecules_per_nm²": 2.45, "cell_Å": [[7.455, -6.346, 0.0], [5.402, 6.346, 0.0], [0.0, 0.0, 48.0]], "atoms_Å": ["O 9.59 -2.07 2.33 held", "Si 10.32 -0.63 2.35 held", "H 10.81 -0.36 1.00 held", "O 9.27 0.52 2.77 held", "Si 5.98 -2.88 2.84 held", "H 5.46 -2.99 1.47 held", "O 7.45 -3.53 2.90 held", "O 6.11 -1.33 3.29 held", "Si 8.96 -3.16 3.35 held", "O 11.53 -0.60 3.41 held", "Si 9.11 1.71 3.87", "O 5.01 -3.66 3.90", "O 8.92 -2.50 4.85", "O 8.97 1.10 5.37", "O 7.78 -4.24 6.47", "Si 8.45 -2.76 6.39", "O 7.38 -1.64 6.91", "Si 9.60 1.28 6.86", "O 11.07 0.60 7.02", "O 4.37 -3.50 7.27", "Si 7.21 -5.41 7.44", "O 9.74 -2.63 7.37", "Si 7.23 -0.36 7.91", "O 8.59 0.54 7.90", "O 7.40 -4.98 9.01", "O 6.94 -0.78 9.46", "O 5.86 1.10 2.33 held", "Si 6.59 2.54 2.35 held", "H 7.08 2.81 1.00 held", "O 5.54 3.69 2.77 held", "Si 2.25 0.29 2.84 held", "H 1.73 0.18 1.47 held", "O 3.73 -0.36 2.90 held", "O 2.38 1.84 3.29 held", "Si 5.23 0.02 3.35 held", "O 7.81 2.58 3.41 held", "Si 5.38 4.88 3.87", "O 1.28 -0.50 3.90", "O 5.27 0.68 4.83", "O 5.17 4.23 5.34", "O 4.03 -1.07 6.34", "Si 4.72 0.40 6.33", "O 3.62 1.54 6.73", "Si 5.85 4.37 6.82", "O 7.33 3.70 6.86", "O 0.63 -0.41 7.21", "Si 3.41 -2.19 7.35", "O 5.95 0.51 7.39", "Si 3.50 2.74 7.84", "O 4.89 3.59 7.89", "O 3.29 -1.62 8.88", "H 4.10 -1.42 9.39", "O 3.22 2.16 9.34", "H 2.32 1.83 9.49", "Si 6.66 0.21 10.81", "C 4.93 -0.14 11.42", "C 6.81 2.02 10.37", "C 7.93 -0.16 12.14", "C 8.34 -1.60 12.46", "C 9.39 -1.64 13.58", "C 10.22 -2.92 13.66", "C 11.27 -2.83 14.78", "C 12.25 -3.99 14.82", "C 13.25 -3.87 15.98", "C 14.28 -5.00 16.03", "C 15.21 -4.90 17.23", "C 16.23 -6.04 17.30", "C 17.16 -5.90 18.50", "C 18.16 -7.01 18.63", "F 19.01 -6.83 19.68", "F 17.55 -8.23 18.82", "F 18.94 -7.15 17.51", "H 4.77 0.39 12.37", "H 4.17 0.25 10.71", "H 4.75 -1.21 11.60", "H 6.53 2.62 11.26", "H 6.13 2.32 9.55", "H 7.83 2.31 10.09", "H 7.56 0.33 13.06", "H 8.85 0.41 11.87", "H 8.74 -2.08 11.55", "H 7.45 -2.20 12.75", "H 8.89 -1.46 14.55", "H 10.08 -0.79 13.43", "H 10.72 -3.09 12.69", "H 9.57 -3.80 13.83", "H 10.75 -2.75 15.75", "H 11.84 -1.88 14.66", "H 11.71 -4.95 14.92", "H 12.80 -4.05 13.86", "H 13.78 -2.89 15.90", "H 12.69 -3.83 16.93", "H 14.88 -4.99 15.10", "H 13.75 -5.97 16.05", "H 15.74 -3.93 17.21", "H 14.61 -4.89 18.16", "H 15.70 -7.00 17.35", "H 16.83 -6.05 16.37", "H 16.58 -5.87 19.44", "H 17.73 -4.95 18.45", "Si 6.59 -5.39 10.44", "C 5.69 -7.01 10.22", "C 5.44 -3.96 10.75", "C 7.84 -5.59 11.83", "C 8.49 -6.98 11.99", "C 9.36 -7.08 13.24", "C 10.13 -8.39 13.40", "C 11.16 -8.33 14.53", "C 12.16 -9.49 14.55", "C 13.17 -9.40 15.69", "C 14.23 -10.50 15.66", "C 15.16 -10.48 16.87", "C 16.22 -11.59 16.85", "C 16.97 -11.67 18.19", "C 17.97 -12.79 18.25", "F 18.61 -12.83 19.46", "F 17.40 -14.02 18.07", "F 18.95 -12.67 17.29", "H 5.28 -7.33 11.19", "H 4.85 -6.95 9.50", "H 6.38 -7.80 9.88", "H 4.85 -4.08 11.67", "H 4.74 -3.84 9.91", "H 6.03 -3.02 10.83", "H 7.29 -5.34 12.76", "H 8.63 -4.81 11.75", "H 9.10 -7.22 11.09", "H 7.70 -7.76 12.03", "H 8.72 -6.91 14.14", "H 10.09 -6.24 13.23", "H 10.63 -8.63 12.45", "H 9.42 -9.23 13.58", "H 10.64 -8.28 15.51", "H 11.73 -7.39 14.44", "H 11.62 -10.46 14.60", "H 12.70 -9.51 13.58", "H 13.67 -8.41 15.65", "H 12.63 -9.43 16.66", "H 14.83 -10.41 14.73", "H 13.74 -11.49 15.60", "H 15.67 -9.50 16.93", "H 14.56 -10.56 17.79", "H 15.72 -12.56 16.66", "H 16.93 -11.43 16.03", "H 16.26 -11.83 19.02", "H 17.51 -10.73 18.39"]}, "run_times": ["rev-vdW-DF2 relaxation of a molecule in VASP, with the learned potential PET-MAD-S choosing the steps, 4 runs (55 atoms): 646 to 1,051 s each on 32 vCPUs (AMD EPYC).", "single points of a molecule in VASP, in rev-vdW-DF2, optB88-vdW, BEEF-vdW (55 atoms): 4,240 s on 32 vCPUs (Intel Xeon).", "single points of a molecule in VASP, in r²SCAN+rVV10 (55 atoms): 776 s on 32 vCPUs (AMD EPYC).", "single points of a molecule in VASP, in rev-vdW-DF2, optB88-vdW (55 atoms): 2,197 s on 32 vCPUs (AMD EPYC).", "rev-vdW-DF2 relaxation of a molecule in VASP, with the learned potential PET-MAD-S choosing the steps (10 atoms): 458 s on 8 vCPUs (AMD EPYC).", "single points of a molecule in VASP, in rev-vdW-DF2, optB88-vdW, BEEF-vdW (10 atoms): 708 s on 8 vCPUs (AMD EPYC).", "single points of a molecule in VASP, in r²SCAN+rVV10 (10 atoms): 599 s on 8 vCPUs (AMD EPYC).", "search over packings with the learned potential PET-MAD-S and D3 (146 atoms): 1,696 s on 32 vCPUs (AMD EPYC).", "rev-vdW-DF2 relaxation in VASP, with the learned potential PET-MAD-S choosing the steps, 6 runs (56 to 146 atoms): 820 to 1,810 s each on 32 vCPUs (AMD EPYC, Intel Xeon).", "single points in VASP, in rev-vdW-DF2, optB88-vdW, BEEF-vdW, 2 runs (56 to 146 atoms): 751 to 1,078 s each on 32 vCPUs (AMD EPYC).", "single points in VASP, in r²SCAN+rVV10, 2 runs (56 to 146 atoms): 702 to 950 s each on 32 vCPUs (AMD EPYC).", "single points in VASP, in rev-vdW-DF2, with spin (146 atoms): 861 s on 32 vCPUs (AMD EPYC)."]}